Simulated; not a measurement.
{"formula": "LaYIr2Ge4", "space_group": "Immm", "property": "Bader charges", "method": {"name": "r²SCAN, with Bader's analysis of the density", "program": "our DFT code", "known_error": "In our tests on over 100 crystals, our DFT code's and VASP's mean charges of an element differed by 0.01 e in the median, and by about 0.3 e at most, in perchlorates, where our DFT code's match a calculation with all the electrons."}, "notes": ["Sites are numbered by element in the order of the structure's list, and are given only where an element's atoms differ by 0.05 e or more.", "A Bader charge is not an oxidation state: in a salt it's usually smaller, and in an alloy it also counts how the atoms share the space.", "Our own script averages the atoms' charges, and gives any maximum of the density on a bond between two like atoms of a non-metal or metalloid to those atoms.", "Electrons between the atoms, as in an electride, count as an atom's unless the density has a maximum there.", "The values leave out spin–orbit coupling."], "values": {"mean_charges_e": {"La": 1.6, "Y": 1.71, "Ir": -1.32, "Ge": -0.17}, "charges_of_unlike_sites_e": {"Ge1": -0.12, "Ge2": -0.59, "Ge3": 0.01}, "mean_basin_volumes_Å3": {"La": 21.8, "Y": 14.5, "Ir": 22.9, "Ge": 18.8}}, "structure": {"cell": {"a": 4.364, "b": 8.896, "c": 16.213}, "sites": [["La", "4g", 0, 0.2406, 0], ["Y", "4i", 0, 0, 0.2071], ["Ir", "8l", 0, 0.2471, 0.3514], ["Ge", "4i", 0, 0, 0.4213], ["Ge", "4j", 0.5, 0, 0.0795], ["Ge", "8l", 0, 0.3464, 0.201]], "relaxed_in": "r²SCAN", "starting_structure": "a guess, made by putting other elements into another crystal's structure, and relaxing or resizing it with learned potentials"}, "ground_state": {"method": "r²SCAN", "program": "our DFT code", "energy_above_hull_meV_per_atom": 0, "magnetic_order": "none"}, "run_times": {"this_property": ["Our DFT code, r²SCAN single point with Bader charges (16 atoms, 288 k-points): 27 s on 16 vCPUs (AMD EPYC)."]}}